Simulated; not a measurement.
{"formula": "Y2AuGe2", "space_group": "C2/m", "property": "Bader charges", "method": {"name": "r²SCAN, with Bader's analysis of the density", "program": "our DFT code", "known_error": "In our tests on over 100 crystals, our DFT code's and VASP's mean charges of an element differed by 0.01 e in the median, and by about 0.3 e at most, in perchlorates, where our DFT code's match a calculation with all the electrons."}, "notes": ["Sites are numbered by element in the order of the structure's list, and are given only where an element's atoms differ by 0.05 e or more.", "A Bader charge is not an oxidation state: in a salt it's usually smaller, and in an alloy it also counts how the atoms share the space.", "Our own script averages the atoms' charges, and gives any maximum of the density on a bond between two like atoms of a non-metal or metalloid to those atoms.", "Electrons between the atoms, as in an electride, count as an atom's unless the density has a maximum there.", "The values leave out spin–orbit coupling."], "caution": "The crystal's structure or ground state is in some doubt; see the notes after the results.", "values": {"mean_charges_e": {"Y": 1.61, "Au": -1.2, "Ge": -1.02}, "charges_of_unlike_sites_e": {"Y1": 1.66, "Y2": 1.57, "Ge1": -0.57, "Ge2": -1.46}, "mean_basin_volumes_Å3": {"Y": 16.5, "Au": 25.3, "Ge": 24.4}}, "structure": {"cell": {"a": 10.764, "b": 4.324, "c": 10.369, "beta": 117.41}, "sites": [["Y", "4i", 0.0036, 0, 0.323], ["Y", "4i", 0.1865, 0, 0.1044], ["Au", "4i", 0.282, 0, 0.6575], ["Ge", "4i", 0.3646, 0, 0.4352], ["Ge", "4i", 0.4666, 0, 0.1081]], "relaxed_in": "r²SCAN", "starting_structure": "a guess, made by putting other elements into a known structure and scaling its cell"}, "ground_state": {"method": "r²SCAN", "program": "our DFT code", "energy_above_hull_meV_per_atom": 51, "magnetic_order": "ferromagnetic"}, "notes_on_the_results": {"notes": ["The remaining notes are on the crystal's structure and ground state.", "DFT often gives a metal weak moments that the real one lacks, so this one's may not be real."]}, "run_times": {"this_property": ["Our DFT code, r²SCAN single point with Bader charges (10 atoms, 480 k-points, spin-polarised): 89 s on 16 vCPUs (Intel Xeon)."]}}